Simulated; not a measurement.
{"property": "energy of slip along a plane", "host": "SiC", "host_structure": "6H", "slip": "slip by 1/3[1 -1 0 0] on (0 0 0 1), in the glide set", "condition": "10×10²⁰ free electrons per cm³", "series": ["The slip by 1/3[1 -1 0 0] on (0 0 0 1), in the glide set in 6H-SiC, by free carriers"], "definition": "It's the generalised stacking-fault energy: the excess over the perfect crystal, for each unit of area, as the crystal above a plane slips on that below. Its highest value is the unstable fault energy, and isn't a dislocation's Peierls barrier. On the straight path the atoms and the cell relax only along the normal. No atom relaxes along the vector, and the plane keeps its smallest cell, so a lower route may exist. Where the plane has unlike gaps between its layers of atoms, the curve is for one of them, which the structure shows. The carriers have a uniform background of opposite charge in place of dopants, in the neutral crystal's lattice. The smearing weakens their binding, and a deep level can draw only on the carriers of this short cell.", "method": "r²SCAN, with plane waves and PAW, in a leaning periodic cell of 24 atoms with no vacuum, and one slip plane in its 30 Å. The learned potential PET-MAD mapped 77 shifts, up to 0.6 Å to either side of the straight path, in the unstrained neutral crystal. It found no route over 4% lower, and r²SCAN's top fell by under 2% when it was shaken and freed sideways. The plane waves faded out smoothly about a cutoff of 390 eV, with Gaussian smearing of 0.1 eV, and energies are taken to zero width. It was relaxed on 12×12×1 k-points, and its energy is on 26×26×2. The DFT code's search for lower electronic states ran on each final structure, and included magnetic ones. HSE06, PBEsol and LDA repeated the highest points and the end as single points on r²SCAN's structures, at 390, 390 and 390 eV. The structures were scaled by 1.000 for PBEsol and 0.994 for LDA, which brings the pure host to that functional's own volume. HSE06 took the coarser mesh, and its energies add r²SCAN's change from that to the finer one. There is no spin–orbit coupling, and no vibration or temperature. Neighbours are listed out to 2.30 Å, or to 1.22 times the nearest one's distance if that is more.", "known_errors": "The energy of slip hasn't been checked against measurements. Cells half as long again moved six curves' tops by 0.3% on average. A search on a wider grid, with about four times the points, found no lower unbroken path for any of 20 curves drawn at random. The effect of strain or of carriers hasn't been checked against measurements.", "geometry_r2SCAN": {"vector_in_the_printed_cells_ang": [0.0, 1.777, 0.0], "its_length_ang": 1.777, "gap_between_the_atomic_planes_ang": 0.628}, "straight_path": {"highest_energy_mJ_per_m2": {"r2SCAN": 3038, "HSE06": 3101, "PBEsol": 2925, "LDA": 3017}, "agreement": "The methods agree on the sign. They span 176, or 6% of their mean size.", "its_share_of_the_vector": 0.5, "steepest_slope_r2SCAN_GPa": 54.34, "curve_r2SCAN": {"share_of_the_vector": [0.1, 0.2, 0.3, 0.4, 0.5, 0.6, 0.7, 0.8, 0.9, 1.0], "energy_mJ_per_m2": [441, 1352, 2237, 2833, 3038, 2830, 2231, 1339, 421, -23.4], "restoring_stress_GPa": [43.65, 54.12, 43.15, 23.0, -0.08, -23.14, -43.35, -54.45, -43.94, 0.0], "expansion_along_the_normal_ang": [0.02, 0.05, 0.09, 0.12, 0.12, 0.12, 0.09, 0.05, 0.02, 0.0], "shortest_distance_across_the_plane_ang": ["C–Si 1.82", "C–Si 1.78", "C–Si 1.76", "C–Si 1.75", "C–Si 1.74", "C–Si 1.75", "C–Si 1.75", "C–Si 1.78", "C–Si 1.82", "C–Si 1.88"]}, "at_the_highest_point_r2SCAN": {"on_the_coarser_mesh_mJ_per_m2": 3036, "nearest_inequivalent_atoms": [{"element": "C", "height_ang": -2.9, "neighbours_ang": "1 Si at 1.878, 3 Si at 1.889", "bader_charge_e": -2.89}, {"element": "Si", "height_ang": -2.26, "neighbours_ang": "1 C at 1.848, 3 C at 1.889", "bader_charge_e": 2.9}, {"element": "C", "height_ang": -0.41, "neighbours_ang": "2 Si at 1.743, 1 Si at 1.848", "bader_charge_e": -2.83}, {"element": "Si", "height_ang": 0.41, "neighbours_ang": "2 C at 1.743, 1 C at 1.864", "bader_charge_e": 2.79}, {"element": "C", "height_ang": 2.27, "neighbours_ang": "1 Si at 1.864, 3 Si at 1.884", "bader_charge_e": -2.93}, {"element": "Si", "height_ang": 2.9, "neighbours_ang": "4 C at 1.884", "bader_charge_e": 2.89}], "cell_ang": [[3.079, 0.0, 0.0], [1.539, 2.666, 0.0], [0.0, 0.889, 30.339]], "atoms_ang": ["Si 3.079 1.777 0.321", "C 3.079 1.777 2.207", "Si 1.539 0.889 2.835", "C 1.539 0.889 4.721", "Si 1.539 2.666 5.355", "C 1.539 2.666 7.246", "Si 1.539 0.889 7.879", "C 1.539 0.889 9.760", "Si 3.079 1.777 10.398", "C 3.079 1.777 12.276", "Si 1.539 2.666 12.916", "C 1.539 2.666 14.764", "Si 3.079 2.666 15.581", "C 3.079 2.666 17.445", "Si 1.539 1.777 18.070", "C 1.539 1.777 19.953", "Si 3.079 0.889 20.587", "C 3.079 0.889 22.479", "Si 1.539 1.777 23.109", "C 1.539 1.777 24.993", "Si 3.079 2.666 25.620", "C 3.079 2.666 27.507", "Si 3.079 0.889 28.137", "C 3.079 0.889 30.032"]}}, "energy_at_the_straight_path's_end_mJ_per_m2": {"r2SCAN": -23.4, "HSE06": -26.1, "PBEsol": -22.0, "LDA": -22.2}, "perfect_crystal_r2SCAN": {"space_group": "P6_3mc (186)", "unstrained_cell_to_which_the_indices_refer": {"a_ang": 3.079, "b_ang": 3.079, "c_ang": 15.107, "alpha": 90.0, "beta": 90.0, "gamma": 120.0}, "bulk_modulus_at_fixed_shape_and_sites_GPa": 227, "unstrained_gap_eV": 2.4, "atoms": [{"element": "Si", "neighbours_ang": "4 C at 1.885", "bader_charge_e": 2.89}, {"element": "C", "neighbours_ang": "4 Si at 1.884", "bader_charge_e": -2.91}, {"element": "C", "neighbours_ang": "4 Si at 1.886", "bader_charge_e": -2.91}, {"element": "Si", "neighbours_ang": "3 C at 1.886, 1 C at 1.895", "bader_charge_e": 2.88}]}, "run_times": ["r²SCAN relaxation of the perfect crystal, in the DFT code (12 atoms): 18 s on 8 vCPUs (AMD EPYC).", "a search of paths of slip on the learned potential PET-MAD (24 atoms): 42 s on 16 vCPUs (AMD EPYC).", "r²SCAN single points of the perfect crystal, in the DFT code (12 atoms): 184 s on 8 vCPUs (Intel Xeon).", "r²SCAN relaxations and single points along a slip, in the DFT code, 2 runs (24 atoms): 227 to 2,199 s each on 16 vCPUs (AMD EPYC, Intel Xeon).", "HSE06 single points on r²SCAN's structures, in the DFT code (24 atoms): 176 s on 16 vCPUs (AMD EPYC).", "PBEsol search for the perfect crystal's volume, in the DFT code (12 atoms): 4 s on 8 vCPUs (AMD EPYC).", "PBEsol single points on r²SCAN's structures, in the DFT code (24 atoms): 137 s on 16 vCPUs (AMD EPYC).", "LDA search for the perfect crystal's volume, in the DFT code (12 atoms): 7 s on 8 vCPUs (AMD EPYC).", "LDA single points on r²SCAN's structures, in the DFT code (24 atoms): 93 s on 16 vCPUs (AMD EPYC)."]}